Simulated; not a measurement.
{"property": "how strain changes a point defect's energies", "host": "α-Al2O3", "formula": "Al2O3", "defect": "Mg on a site of Al", "symbol": "Mg_Al", "method": "Plane-wave PAW DFT, in a supercell of 190 sites with one k-point away from Γ, Gaussian smearing of 0.01 eV and no symmetry, at 0 K and without vibrations, dispersion or spin–orbit coupling. Each charge starts from its own lowest site, structure and spin, which a search of many sites, rebonded shapes and random moves had found in r²SCAN and HSE06, without strain and with an older build. HSE06 relaxed the atoms to 0.005 eV/Å without strain, and to 0.01 at each strain of the series. DD-r²SCAN, r²SCAN and HSEsol each moved the atoms again, without strain. Each method has its own lattice and elastic constants, and its cutoff's middle is 510 eV in HSE06, 570 eV in DD-r²SCAN, 570 eV in r²SCAN and 570 eV in HSEsol. DD-r²SCAN is a dielectric-dependent global hybrid on r²SCAN, whose 32.2% of exact exchange is the inverse of r²SCAN's optical permittivity. G₀W₀ gives only the slope of the host's gap, on r²SCAN's orbitals and lattice and among 4×4×4 k-points. Each relaxed cell was searched for lower electronic states, with an open shell's net spin held. A strained one starts from the unstrained structure and magnetic order, so another form may come lower under strain. Dipoles come from the stress less the perfect supercell's, averaged over the defect's own symmetry. Charged formation energies have Kumagai and Oba's correction, with r²SCAN's static permittivity and its slope in the strain. Their dipoles take the band edge's own slope, in place of the program's estimated offset.", "known_error": "Against measurements, and as a share of their mean size, HSE06 missed the volumes of 12 dopants in Si, Ge, GaAs and diamond by 20% on average, the pressure shifts of 16 levels in Si, Ge, GaAs and InP by 19%, and the traceless dipoles of 6 defects in Si and diamond by 26%, with every clear sign right. Most of those levels' shifts are largely the band's own. No other host was checked, and so no oxide or nitride.", "definitions": "Strain and stress are positive in tension. The conventional cell's a lies along x and its b in the plane of x and y, and tensors are listed as xx, yy, zz, yz, xz and xy. The elastic dipole is minus the formation energy's slope in the strain, with the atoms' chemical potentials fixed. The relaxation volume is that energy's slope in the pressure, where 1 Å³ is 6.24 meV/GPa. It's the crystal's change of volume at a fixed number of sites. An atom's listed neighbours are only its nearest, and may leave out bonds that are over about a tenth longer. A charged defect's values depend on where its electrons go, and have the Fermi level tied to the valence band's top unless they name the conduction band. Where a strain splits either edge, dipoles and slopes take its mean, while the series takes the highest valence state and the lowest conduction one. Under biaxial strain the crystal is a film on the named plane with a free face, and under uniaxial stress a bar along the named direction with free sides, both by linear elasticity. Slopes are for the printed orientation under each equivalent plane or direction. The series takes at each sign the one that lowers the energy most, as if the defect could turn. Each charge is oriented and turned by itself, so the difference of two charges' printed slopes needn't be a level's. The values hold only for the printed form and its copies under the host's symmetry. Any form on an unlike site or along an unlike bond wasn't strained, though it can lie close in energy and have slopes of the other sign.", "notes": ["All the methods share a supercell and k-point that needn't have the host's symmetry. Where an unpaired electron has nearly equal orbitals to choose from, that can pick one or turn the dipole.", "r²SCAN has no value for the charge +1, since its spin was shared out differently.", "At a biaxial strain of -2% in HSE06, the charge +1 may have changed its form, as an atom moved 0.25 Å and its spin moved.", "At a biaxial strain of -1% in HSE06, the charge +1 may have changed its form, as an atom moved 0.23 Å and its spin moved.", "r²SCAN has no value for the charge 0, since its spin was shared out differently."], "host_crystal": {"space_group": "R-3c", "a_b_c_Å": {"HSE06": [4.753, 4.753, 12.98], "DD-r²SCAN": [4.719, 4.719, 12.89], "r²SCAN": [4.759, 4.759, 12.996], "HSEsol": [4.73, 4.73, 12.906]}, "volume_per_atom_Å3": {"HSE06": 8.46, "DD-r²SCAN": 8.29, "r²SCAN": 8.5, "HSEsol": 8.34}, "bulk_modulus_GPa": {"HSE06": 258, "DD-r²SCAN": 277, "r²SCAN": 255, "HSEsol": 266}, "elastic_constants_in_HSE06_GPa": {"C11": 500, "C12": 166, "C13": 121, "C14": 21, "C24": -21, "C33": 503, "C44": 150, "C56": 21, "C66": 167}, "band_gap_eV": {"HSE06": 8.17, "DD-r²SCAN": 10.51, "r²SCAN": 7.15, "HSEsol": 8.29}, "gap_under_pressure_meV_per_GPa": {"HSE06": 51.3, "DD-r²SCAN": 50.2, "r²SCAN": 49.6, "HSEsol": 49.6, "G₀W₀": 56.8}, "dipole_to_add_per_unit_charge_for_the_conduction_band_in_HSE06_eV": [17.6, 17.6, 5.3, 0.0, 0.0, 0.0]}, "states": [{"charge": 1, "net_spin_μB": 2, "structure_in_HSE06": {"point_group_within_0.04_Å": "1", "in_words": "One Mg has 5 O at 1.94 to 2.09 Å and 2 Al at 2.72 to 2.80 Å, and lies 0.18 Å from a site of Al, which in the perfect crystal has 6 neighbours at a mean 1.91 Å. The largest moments, in μB, are 0.67 on O and 0.61 on O.", "nearest_atoms_Å": ["Mg 0.00 0.00 0.00", "O 1.81 -0.02 0.70", "O -0.68 1.67 0.72", "O -1.04 -1.48 0.74", "O -1.40 0.08 -1.52", "O 0.82 -1.17 -1.52", "O 0.85 1.50 -1.61", "Al -2.29 -1.28 -0.69", "Al 0.06 0.03 -2.80", "O -3.17 -2.69 0.51"]}, "Bader_charges_and_volumes_in_HSE06": "Mg +1.74 e and 4.4 Å³; the perfect host's Al +2.59 e and 3.1 Å³; the perfect host's O -1.72 e and 12.0 Å³", "elastic_dipole_eV": {"HSE06": [8.3, 10.4, 15.2, 2.3, -1.6, -0.2], "DD-r²SCAN": [8.4, 12.2, 17.0, 3.4, -2.9, 0.7], "HSEsol": [8.2, 10.0, 14.8, 2.2, -1.2, -0.5]}, "relaxation_volume_Å3": {"HSE06": 7.1, "DD-r²SCAN": 7.3, "HSEsol": 6.7}, "relaxation_volume_with_the_Fermi_level_at_the_conduction_band_Å3": {"HSE06": 15.3, "DD-r²SCAN": 15.4, "HSEsol": 14.7}, "slopes_of_the_formation_energy": {"meV_per_%_of_biaxial_strain": {"(0 0 1)": {"HSE06": -114, "DD-r²SCAN": -124, "HSEsol": -108}}, "meV_per_%_of_strain_under_uniaxial_stress": {"[1 0 0]": {"HSE06": -21, "DD-r²SCAN": -13, "HSEsol": -23}, "[0 1 0]": {"HSE06": -48, "DD-r²SCAN": -47, "HSEsol": -50}, "[1 1 0]": {"HSE06": -50, "DD-r²SCAN": -72, "HSEsol": -42}}}}, {"charge": 0, "net_spin_μB": 1, "structure_in_HSE06": {"point_group_within_0.04_Å": "1", "in_words": "One Mg has 5 O at 1.89 to 2.09 Å and 1 Al at 2.73 Å, and lies on a site of Al, which in the perfect crystal has 6 neighbours at a mean 1.91 Å. The largest moments, in μB, are 0.65 on O.", "nearest_atoms_Å": ["Mg 0.00 0.00 0.00", "O 1.73 0.11 -0.76", "O -1.08 1.44 -0.73", "O -0.86 -1.58 -0.71", "O 0.67 1.25 1.50", "O 0.62 -1.30 1.51", "O -1.69 0.02 1.60", "Al 2.30 1.34 0.61"]}, "Bader_charges_and_volumes_in_HSE06": "Mg +1.74 e and 4.3 Å³", "elastic_dipole_eV": {"HSE06": [9.8, 9.4, 6.9, -1.5, 1.3, 0.2], "DD-r²SCAN": [11.2, 9.2, 7.7, -2.5, 0.7, 0.2], "HSEsol": [9.4, 9.5, 6.5, -1.1, 1.6, 0.1]}, "relaxation_volume_Å3": {"HSE06": 5.4, "DD-r²SCAN": 5.4, "HSEsol": 5.1}, "slopes_of_the_formation_energy": {"meV_per_%_of_biaxial_strain": {"(0 0 1)": {"HSE06": -158, "DD-r²SCAN": -167, "HSEsol": -156}}, "meV_per_%_of_strain_under_uniaxial_stress": {"[1 0 0]": {"HSE06": -61, "DD-r²SCAN": -77, "HSEsol": -56}, "[0 1 0], [1 1 0]": {"HSE06": -53, "DD-r²SCAN": -50, "HSEsol": -55}}}}, {"charge": -1, "net_spin_μB": 0, "structure_in_HSE06": {"point_group_within_0.1_Å": "3", "in_words": "One Mg has 6 O at 1.95 to 2.09 Å and 4 Al at 2.66 to 2.77 Å, and lies on a site of Al, which in the perfect crystal has 6 neighbours at a mean 1.91 Å.", "nearest_atoms_Å": ["Mg 0.00 0.00 0.00", "O -0.77 1.60 0.81", "O 1.77 -0.13 0.81", "O -1.00 -1.46 0.81", "O 0.76 -1.29 -1.45", "O -1.50 -0.01 -1.45", "O 0.74 1.31 -1.45", "Al 0.00 0.00 -2.66", "Al 0.00 2.72 -0.55", "Al 2.36 -1.36 -0.55", "Al -2.35 -1.36 -0.55"]}, "Bader_charges_and_volumes_in_HSE06": "Mg +1.74 e and 4.2 Å³", "elastic_dipole_eV": {"HSE06": [10.8, 10.8, 1.4, 0.0, 0.0, 0.0], "DD-r²SCAN": [11.1, 11.1, 1.5, 0.0, 0.0, 0.0], "r²SCAN": [10.5, 10.5, 1.0, 0.0, 0.0, 0.0], "HSEsol": [10.7, 10.7, 1.1, 0.0, 0.0, 0.0]}, "relaxation_volume_Å3": {"HSE06": 4.6, "DD-r²SCAN": 4.5, "r²SCAN": 4.5, "HSEsol": 4.4}, "relaxation_volume_with_the_Fermi_level_at_the_conduction_band_Å3": {"HSE06": -3.6, "DD-r²SCAN": -3.6, "r²SCAN": -3.5, "HSEsol": -3.6}, "slopes_of_the_formation_energy": {"meV_per_%_of_biaxial_strain": {"(0 0 1)": {"HSE06": -209, "DD-r²SCAN": -215, "r²SCAN": -205, "HSEsol": -208}}, "meV_per_%_of_strain_under_uniaxial_stress": {"[1 0 0], [0 1 0], [1 1 0]": {"HSE06": -73, "DD-r²SCAN": -76, "r²SCAN": -72, "HSEsol": -73}}}}], "levels": [{"transition": "(+1/0)", "above_the_valence_band_eV": {"HSE06": 0.28, "DD-r²SCAN": 1.23, "HSEsol": 0.22}, "growth_of_its_distance_from_the_valence_band_meV_per_GPa": {"HSE06": -11, "DD-r²SCAN": -12, "HSEsol": -10}, "growth_of_its_distance_from_the_conduction_band_meV_per_GPa": {"HSE06": 62, "DD-r²SCAN": 62, "HSEsol": 60}}, {"transition": "(0/-1)", "above_the_valence_band_eV": {"HSE06": 0.69, "DD-r²SCAN": 1.69, "HSEsol": 0.64}, "growth_of_its_distance_from_the_valence_band_meV_per_GPa": {"HSE06": -5, "DD-r²SCAN": -6, "HSEsol": -4}, "growth_of_its_distance_from_the_conduction_band_meV_per_GPa": {"HSE06": 56, "DD-r²SCAN": 56, "HSEsol": 54}}], "agreement_of_the_methods": "Each of the defect's volumes and slopes has 3 to 4 methods. Of the 18 that aren't close to zero, they agree on every sign, and their range is a median 6% of the largest size. They agree on the order of the charges' volumes.", "series_in_HSE06": {"hydrostatic_pressure": {"volume_change_%": [-1.5, 0.0, 1.5], "pressure_GPa": [3.99, 0.0, -3.74], "band_gap_eV": [8.369, 8.17, 7.973], "charge_+1": {"change_in_formation_energy_meV": [169, 0, -170], "the_same_at_the_conduction_band_meV": [368, 0, -368], "mean_distance_from_Mg_to_its_5_nearest_O_Å": [1.984, 1.997, 2.009]}, "charge_0": {"change_in_formation_energy_meV": [129, 0, -130], "mean_distance_from_Mg_to_its_5_nearest_O_Å": [1.974, 1.986, 1.998]}, "charge_-1": {"change_in_formation_energy_meV": [111, 0, -112], "mean_distance_from_Mg_to_its_6_nearest_O_Å": [2.005, 2.018, 2.03]}, "(+1/0)_above_the_valence_band_eV": [0.242, 0.283, 0.324], "(0/-1)_above_the_valence_band_eV": [0.671, 0.689, 0.707]}, "biaxial_strain_on_(0 0 1)": {"strain_%": [-2.0, -1.0, 0.0, 1.0, 2.0], "stress_GPa": [-13.01, -6.29, 0.0, 5.88, 11.37], "volume_change_per_unit_strain": 1.52, "band_gap_eV": [8.594, 8.408, 8.17, 7.843, 7.519], "rise_of_the_valence_top_beyond_its_mean_slope_meV": [222, 88, 0, -2, -6], "charge_+1": {"change_in_formation_energy_meV": [362, 186, 0, -126, -271], "the_same_at_the_conduction_band_meV": [786, 424, 0, -453, -922], "mean_distance_from_Mg_to_its_5_nearest_O_Å": [1.971, 1.985, 1.997, 2.01, 2.023]}, "charge_0": {"change_in_formation_energy_meV": [294, 153, 0, -163, -333], "mean_distance_from_Mg_to_its_5_nearest_O_Å": [1.96, 1.973, 1.986, 2.0, 2.014]}, "charge_-1": {"change_in_formation_energy_meV": [190, 120, 0, -209, -417], "mean_distance_from_Mg_to_its_6_nearest_O_Å": [1.99, 2.004, 2.018, 2.032, 2.046]}, "(+1/0)_above_the_valence_band_eV": [0.215, 0.25, 0.283, 0.246, 0.221], "(0/-1)_above_the_valence_band_eV": [0.585, 0.656, 0.689, 0.643, 0.605]}, "uniaxial_stress_along_[1 0 0]_unless_another_is_named": {"strain_%": [-1.0, 0.0, 1.0], "stress_GPa": [-4.3, 0.0, 4.23], "volume_change_per_unit_strain": 0.53, "band_gap_eV": [8.242, 8.17, 8.053], "rise_of_the_valence_top_beyond_its_mean_slope_meV": [40, 0, 0], "charge_+1": {"direction": ["[1 0 0]", null, "[1 1 0]"], "change_in_formation_energy_meV": [57, 0, -57], "the_same_at_the_conduction_band_meV": [129, 0, -174], "mean_distance_from_Mg_to_its_5_nearest_O_Å": [1.994, 1.997, 2.0]}, "charge_0": {"direction": ["[0 1 0]", null, "[1 0 0]"], "change_in_formation_energy_meV": [50, 0, -65], "mean_distance_from_Mg_to_its_5_nearest_O_Å": [1.98, 1.986, 1.99]}, "charge_-1": {"change_in_formation_energy_meV": [32, 0, -74], "mean_distance_from_Mg_to_its_6_nearest_O_Å": [2.013, 2.018, 2.023]}, "(+1/0)_above_the_valence_band_eV": [0.276, 0.283, 0.274], "(0/-1)_above_the_valence_band_eV": [0.671, 0.689, 0.68]}}, "run_times": ["HSE06 relaxation and search for lower states of the perfect supercell, in the DFT code (190 atoms): 35 s on one H200.", "HSE06 relaxation and search for lower states, in the DFT code, 3 runs (190 atoms): 23 to 33 s each on one H200.", "HSE06 relaxations and searches for lower states under strain of the perfect supercell, in the DFT code (190 atoms): 43 s on one H100.", "HSE06 relaxations and searches for lower states under strain of the perfect supercell, in the DFT code, 4 runs (190 atoms): 38 to 74 s each on one H200.", "HSE06 relaxations and searches for lower states under strain, in the DFT code, 3 runs (190 atoms): 161 to 253 s each on one H200.", "DD-r²SCAN relaxation and search for lower states of the perfect supercell, in the DFT code (190 atoms): 36 s on one H200.", "DD-r²SCAN relaxation and search for lower states, in the DFT code, 3 runs (190 atoms): 35 to 48 s each on one H200.", "r²SCAN relaxation and search for lower states of the perfect supercell, in the DFT code (190 atoms): 118 s on 8 vCPUs (AMD EPYC).", "r²SCAN relaxation and search for lower states, in the DFT code, 3 runs (190 atoms): 202 to 617 s each on 8 vCPUs (AMD EPYC, Intel Xeon).", "HSEsol relaxation and search for lower states of the perfect supercell, in the DFT code (190 atoms): 35 s on one H200.", "HSEsol relaxation and search for lower states, in the DFT code, 3 runs (190 atoms): 35 to 51 s each on one H200."]}